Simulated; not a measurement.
{"formula": "LiH2F3", "space_group": "Pnma", "property": "Bader charges", "method": {"name": "r²SCAN+rVV10, with Bader's analysis of the density", "program": "our DFT code", "known_error": "In our tests on over 100 crystals, our DFT code's and VASP's mean charges of an element differed by 0.01 e in the median, and by about 0.3 e at most, in perchlorates, where our DFT code's match a calculation with all the electrons."}, "notes": ["A Bader charge is not an oxidation state: in a salt it's usually smaller, and in an alloy it also counts how the atoms share the space.", "Our own script averages the atoms' charges, and gives any maximum of the density on a bond between two like atoms of a non-metal or metalloid to those atoms.", "The remaining notes are on the crystal's structure and ground state.", "The gap of a halide in r²SCAN+rVV10 is typically 25 to 35% too narrow, by our tests."], "values": {"mean_charges_e": {"Li": 0.92, "H": 0.75, "F": -0.81}, "mean_basin_volumes_Å3": {"Li": 2.9, "H": 0.8, "F": 14.4}}, "structure": {"cell": {"a": 7.19, "b": 2.957, "c": 8.978}, "sites": [["Li", "4c", 0.1288, 0.25, 0.2304], ["H", "4c", 0.0925, 0.25, 0.6137], ["H", "4c", 0.3325, 0.25, 0.459], ["F", "4c", 0.2807, 0.25, 0.6019], ["F", "4c", 0.3704, 0.25, 0.3509], ["F", "4c", 0.4549, 0.25, 0.8685]], "relaxed_in": "r²SCAN+rVV10", "starting_structure": "a guess, made by putting other elements into another crystal's structure, and relaxing or resizing it with learned potentials"}, "ground_state": {"method": "r²SCAN+rVV10", "program": "our DFT code", "energy_above_hull_meV_per_atom": 0, "magnetic_order": "none"}, "run_times": {"this_property": ["Our DFT code, r²SCAN+rVV10 single point with Bader charges (24 atoms, 216 k-points): 12 s on 16 vCPUs (Intel Xeon)."]}}